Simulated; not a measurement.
{"solid": "Nb3Br8", "about": "A crystal that was tested as a rival to conductors in their atomic layer deposition. It may be unstable, or no solid at these temperatures. It was relaxed from a database's structure, with no shaking. No other forms were searched, so this needn't be the lowest or the usual one.", "method": "Plane-wave PAW DFT, with no Hubbard U or spin–orbit coupling. rev-vdW-DF2 made the structures, and the other functionals are single points on those. Each energy had a search for lower electronic states, and is extrapolated to no smearing. optB88-vdW is close kin to rev-vdW-DF2, so their agreement shows little, and RPBE has no dispersion, which leaves layered and molecular crystals strained or unbound. Every functional's thermal terms come from rev-vdW-DF2's harmonic phonons (by phonopy), at a fixed volume, with no electronic, magnetic or configurational entropy. Melting, sublimation and other changes of phase are ignored.", "lab_check": "This sort of solid hasn't been checked against measurements here.", "formation_in_eV_an_atom": {"from": "solid Nb and Br₂ as an ideal gas at 1 bar", "static_energy": {"rev-vdW-DF2": -1.191, "r²SCAN+rVV10": -1.349, "optB88-vdW": -1.261, "RPBE": -0.88}, "agreement_on_that": "The methods agree on the sign, and range over 0.47 eV an atom, or 40% of their mean.", "enthalpy_at_298_K": {"rev-vdW-DF2": -1.175, "r²SCAN+rVV10": -1.334, "optB88-vdW": -1.245, "RPBE": -0.864}, "free_energy_at_200_°C": {"rev-vdW-DF2": -0.868, "r²SCAN+rVV10": -1.026, "optB88-vdW": -0.938, "RPBE": -0.557}, "free_energy_at_300_°C": {"rev-vdW-DF2": -0.805, "r²SCAN+rVV10": -0.963, "optB88-vdW": -0.875, "RPBE": -0.494}, "free_energy_at_400_°C": {"rev-vdW-DF2": -0.742, "r²SCAN+rVV10": -0.901, "optB88-vdW": -0.813, "RPBE": -0.432}}, "in_rev-vdW-DF2": {"space_group": "R-3m (166)", "volume_in_Å³_an_atom": 25.83, "shortest_distances_in_Å": {"Br–Nb": 2.572, "Nb–Nb": 2.87}, "structure": {"cell": {"a_Å": 7.096, "b_Å": 7.096, "c_Å": 13.661, "alpha": 90.0, "beta": 105.053, "gamma": 120.0}, "fractional_positions": "Nb 0.3032 0.8538 0.7526; Nb 0.8988 0.4494 0.7526; Nb 0.3032 0.4494 0.7526; Nb 0.6968 0.5506 0.2474; Nb 0.6968 0.1462 0.2474; Nb 0.1012 0.5506 0.2474; Br 0.2698 0.6349 0.9046; Br 0.7302 0.3651 0.0954; Br 0.5705 0.7853 0.3558; Br 0.4295 0.2147 0.6442; Br 0.7452 0.6270 0.8633; Br 0.2363 0.1182 0.8633; Br 0.5889 0.2944 0.3820; Br 0.0876 0.7932 0.3820; Br 0.0876 0.2944 0.3820; Br 0.9124 0.7056 0.6180; Br 0.4111 0.7056 0.6180; Br 0.9124 0.2068 0.6180; Br 0.7637 0.8818 0.1367; Br 0.2548 0.3730 0.1367; Br 0.2548 0.8818 0.1367; Br 0.7452 0.1182 0.8633"}, "phonons": {"atoms_in_the_supercell": 66, "highest_in_cm⁻¹_with_no_LO–TO_splitting": 301, "zero_point_energy_in_eV_an_atom": 0.028, "entropy_at_298_K_in_J/K_a_mole_of_formula_units": 398.2}}, "Kohn–Sham_gap_in_eV_on_the_k-mesh,_which_can_miss_the_band_edges_or_a_crossing": {"rev-vdW-DF2": 0.15, "r²SCAN+rVV10": 0.58, "optB88-vdW": 0.2, "RPBE": 0.3}, "moments_in_μB": {"rev-vdW-DF2": {"largest_on_an_atom": 0.09, "net_a_formula_unit": 0.0}, "r²SCAN+rVV10": {"largest_on_an_atom": 0.22, "net_a_formula_unit": 0.0}, "optB88-vdW": {"largest_on_an_atom": 0.12, "net_a_formula_unit": 0.0}, "RPBE": {"largest_on_an_atom": 0.17, "net_a_formula_unit": 0.0}}, "doubts": ["Only collinear magnetic orders that fit this cell were searched. Without a U these functionals describe such a salt's open d shells poorly."], "run_times": ["rev-vdW-DF2 relaxation of a crystal (22 atoms): 10 s on 16 vCPUs (AMD EPYC).", "rev-vdW-DF2 single point, with a search for lower electronic states (22 atoms): 104 s on 16 vCPUs (AMD EPYC).", "r²SCAN+rVV10 single point, with a search for lower electronic states (22 atoms): 73 s on 16 vCPUs (AMD EPYC).", "optB88-vdW single point, with a search for lower electronic states (22 atoms): 83 s on 16 vCPUs (AMD EPYC).", "RPBE single point, with a search for lower electronic states (22 atoms): 60 s on 16 vCPUs (AMD EPYC).", "rev-vdW-DF2 forces for phonopy's finite displacements, in the DFT code (66 atoms): 641 s on 16 vCPUs (AMD EPYC)."]}